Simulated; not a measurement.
{"formula": "CaY2Si2S8", "space_group": "Cc", "property": "phonon spectrum", "method": {"name": "harmonic phonons by finite displacements in r²SCAN", "program": "The DFT code for the forces and phonopy 4.13 for the interpolation, with our own scripts for the force constants and sums", "known_error": "In our tests of r²SCAN on insulators without moments, the highest optical frequency at Γ, without any longitudinal shift, was typically 1.3% from the measured one (91 crystals) and the entropy at 298 K 1.2% (62), with nine in ten within about 6 and 4%, but one soft polar mode was 30% too low."}, "notes": ["The force constants are from frozen waves at 6 distinct wavevectors, on a superlattice that is at least 17 Å across.", "The LO–TO splitting is from Born charges and ε∞ found by perturbation theory with r²SCAN.", "The optical frequencies at Γ are without the shift of the longitudinal modes.", "The sums over the modes are given whether or not the crystal survives to each temperature, and leave out anharmonicity and thermal expansion.", "An instability between the calculated wavevectors could be missed, as could a weak one to a uniform strain.", "The Debye temperature is that of a Debye spectrum with the same mean frequency, and can lie far from the usual one, which rests on the sound waves.", "The dispersion's lines are in the reciprocal axes of the conventional cell, and run from Γ up to the wave that doubles the primitive cell. A point with * is interpolated, which is least sure for the lowest branches, and can make a real mode imaginary. At ζ = 0 the longitudinal modes have their shift for that direction.", "Wavevectors q are in the reciprocal axes of the conventional cell.", "The remaining notes are on the crystal's structure and ground state.", "The gap in r²SCAN is typically 20 to 30% too narrow, by our tests."], "values": {"has_imaginary_modes": false, "highest_frequency_cm-1": 582, "optical_frequencies_at_gamma_cm-1": [50, 60, 70, 72, 84, 90, 95, 99, 102, 102, 107, 108, 111, 112, 120, 120, 125, 128, 131, 134, 141, 142, 146, 148, 149, 153, 153, 159, 164, 166, 168, 170, 184, 186, 189, 193, 195, 215, 216, 217, 221, 222, 230, 232, 234, 247, 248, 262, 268, 271, 273, 276, 288, 295, 303, 307, 317, 322, 334, 397, 403, 404, 405, 517, 518, 531, 534, 536, 540, 545, 553, 554, 557, 564, 566], "highest_longitudinal_frequency_at_gamma_cm-1": 582, "frequencies_at_zone_boundary_cm-1": {"q = (1/2, 1/2, 0)": [27, 43, 53, 58, 72, 76, 82, 85, 91, 93, 96, 98, 101, 104, 105, 111, 112, 114, 119, 127, 128, 132, 136, 140, 141, 142, 147, 148, 151, 157, 162, 163, 170, 173, 178, 180, 188, 192, 197, 204, 205, 208, 214, 220, 222, 224, 229, 240, 244, 247, 261, 268, 274, 277, 282, 290, 296, 309, 313, 318, 325, 335, 400, 400, 404, 404, 516, 519, 528, 535, 538, 544, 545, 553, 556, 561, 567, 580], "q = (1/2, 1/2, 1/2)": [29, 49, 54, 63, 70, 77, 79, 82, 86, 90, 93, 100, 102, 105, 106, 111, 115, 121, 122, 125, 130, 132, 136, 140, 142, 146, 148, 149, 157, 159, 160, 162, 170, 173, 174, 178, 181, 186, 199, 202, 208, 212, 213, 216, 221, 224, 234, 236, 243, 245, 261, 266, 275, 278, 287, 290, 301, 304, 312, 316, 332, 333, 399, 402, 403, 404, 516, 520, 527, 533, 541, 543, 546, 547, 557, 564, 568, 579], "q = (0, 0, 1/2)": [31, 31, 45, 45, 78, 78, 84, 84, 93, 93, 99, 99, 104, 104, 110, 110, 119, 119, 122, 122, 129, 129, 136, 136, 142, 142, 150, 150, 152, 152, 157, 157, 169, 169, 178, 178, 185, 185, 202, 202, 216, 216, 219, 219, 226, 226, 237, 237, 243, 243, 267, 267, 271, 271, 288, 288, 300, 300, 313, 313, 337, 337, 400, 400, 404, 404, 519, 519, 531, 531, 541, 541, 550, 550, 562, 562, 568, 568], "q = (1, 0, 0)": [37, 49, 49, 64, 72, 73, 76, 85, 87, 93, 94, 96, 98, 101, 106, 108, 114, 116, 119, 123, 136, 136, 142, 144, 146, 146, 148, 150, 156, 158, 159, 162, 167, 174, 175, 176, 181, 189, 198, 202, 206, 208, 216, 219, 221, 228, 232, 237, 242, 244, 263, 265, 269, 274, 286, 287, 298, 307, 316, 321, 330, 332, 399, 402, 404, 404, 516, 522, 526, 535, 538, 542, 546, 552, 556, 557, 569, 580], "q = (1, 0, 1/2)": [41, 41, 54, 54, 74, 74, 85, 85, 90, 90, 96, 96, 99, 99, 107, 107, 118, 118, 126, 126, 129, 129, 135, 135, 144, 144, 149, 149, 156, 156, 161, 161, 174, 174, 178, 178, 184, 184, 202, 202, 206, 206, 217, 217, 225, 225, 236, 236, 244, 244, 264, 264, 271, 271, 289, 289, 302, 302, 315, 315, 333, 333, 400, 400, 404, 404, 517, 517, 533, 533, 541, 541, 548, 548, 559, 559, 574, 574]}, "dispersion_cm-1": {"(ζ, 0, 0)": {"ζ = 0": [0, 0, 0, 50, 61, 70, 72, 84, 91, 95, 99, 101, 104, 108, 110, 111, 112, 120, 120, 125, 130, 131, 135, 141, 146, 147, 147, 149, 153, 159, 163, 164, 166, 170, 183, 184, 189, 191, 195, 197, 215, 216, 218, 221, 222, 230, 232, 234, 247, 248, 262, 269, 271, 273, 287, 288, 295, 307, 308, 317, 329, 334, 397, 403, 404, 405, 517, 518, 533, 534, 540, 544, 545, 553, 554, 557, 564, 579], "ζ = 1/2*": [30, 31, 48, 58, 60, 72, 80, 81, 90, 91, 94, 97, 98, 102, 109, 109, 115, 119, 123, 126, 132, 136, 137, 140, 145, 146, 149, 150, 153, 154, 162, 166, 166, 173, 179, 180, 189, 190, 197, 197, 211, 214, 216, 219, 222, 228, 233, 236, 245, 245, 263, 267, 270, 274, 287, 287, 297, 308, 312, 319, 329, 334, 398, 402, 404, 404, 517, 520, 531, 534, 539, 543, 545, 553, 555, 557, 567, 579], "ζ = 1": [37, 49, 49, 64, 72, 73, 76, 85, 87, 93, 94, 96, 98, 101, 106, 108, 114, 116, 119, 123, 136, 136, 142, 144, 146, 146, 148, 150, 156, 158, 159, 162, 167, 174, 175, 176, 181, 189, 198, 202, 206, 208, 216, 219, 221, 228, 232, 237, 242, 244, 263, 265, 269, 274, 286, 287, 298, 307, 316, 321, 330, 332, 399, 402, 404, 404, 516, 522, 526, 535, 538, 542, 546, 552, 556, 557, 569, 580]}, "(0, ζ, 0)": {"ζ = 0": [0, 0, 0, 52, 60, 70, 72, 84, 90, 99, 101, 102, 102, 107, 110, 112, 113, 120, 120, 126, 128, 132, 134, 141, 142, 147, 148, 153, 153, 154, 161, 164, 168, 170, 178, 185, 186, 193, 195, 198, 215, 217, 217, 221, 222, 230, 232, 234, 248, 248, 262, 267, 271, 276, 287, 294, 299, 303, 309, 317, 322, 335, 397, 403, 404, 405, 517, 519, 531, 536, 539, 541, 545, 554, 554, 557, 566, 582], "ζ = 1/2*": [26, 46, 49, 62, 70, 73, 75, 84, 90, 92, 95, 97, 102, 105, 107, 111, 116, 118, 123, 127, 128, 131, 136, 139, 140, 142, 146, 150, 153, 155, 161, 167, 168, 173, 177, 181, 186, 193, 198, 203, 206, 209, 214, 218, 222, 224, 230, 238, 244, 247, 261, 267, 272, 279, 283, 290, 296, 311, 313, 319, 324, 334, 399, 401, 403, 404, 517, 520, 526, 536, 539, 543, 544, 553, 556, 562, 565, 582], "ζ = 1": [37, 49, 49, 64, 72, 73, 76, 85, 87, 93, 94, 96, 98, 101, 106, 108, 114, 116, 119, 123, 136, 136, 142, 144, 146, 146, 148, 150, 156, 158, 159, 162, 167, 174, 175, 176, 181, 189, 198, 202, 206, 208, 216, 219, 221, 228, 232, 237, 242, 244, 263, 265, 269, 274, 286, 287, 298, 307, 316, 321, 330, 332, 399, 402, 404, 404, 516, 522, 526, 535, 538, 542, 546, 552, 556, 557, 569, 580]}, "(0, 0, ζ)": {"ζ = 0": [0, 0, 0, 50, 61, 70, 73, 84, 91, 95, 100, 101, 102, 107, 108, 111, 112, 120, 120, 125, 128, 131, 134, 141, 145, 147, 148, 149, 153, 159, 162, 166, 168, 170, 179, 184, 186, 189, 195, 201, 216, 216, 217, 221, 223, 230, 232, 234, 247, 248, 262, 268, 273, 276, 288, 288, 295, 303, 307, 317, 334, 337, 397, 403, 404, 405, 518, 518, 531, 534, 539, 545, 551, 553, 557, 561, 564, 571], "ζ = 1/4*": [20, 20, 46, 51, 54, 77, 80, 88, 90, 94, 95, 98, 102, 102, 109, 113, 117, 121, 121, 123, 127, 134, 137, 138, 143, 145, 148, 150, 152, 153, 161, 162, 166, 169, 180, 182, 184, 187, 200, 201, 216, 217, 217, 219, 225, 228, 233, 235, 245, 246, 263, 268, 272, 274, 287, 288, 297, 302, 309, 316, 335, 337, 398, 402, 404, 404, 518, 519, 531, 533, 539, 543, 550, 550, 561, 562, 564, 570], "ζ = 1/2": [31, 31, 45, 45, 78, 78, 84, 84, 93, 93, 99, 99, 104, 104, 110, 110, 119, 119, 122, 122, 129, 129, 136, 136, 142, 142, 150, 150, 152, 152, 157, 157, 169, 169, 178, 178, 185, 185, 202, 202, 216, 216, 219, 219, 226, 226, 237, 237, 243, 243, 267, 267, 271, 271, 288, 288, 300, 300, 313, 313, 337, 337, 400, 400, 404, 404, 519, 519, 531, 531, 541, 541, 550, 550, 562, 562, 568, 568]}}, "density_of_states": {"bin_width_cm-1": 40, "percent_of_modes": [2, 7, 14, 16, 11, 12, 8, 8, 3, 1, 4, 0, 2, 10, 3]}, "mean_frequency_cm-1": 243, "mean_frequency_by_element_cm-1": {"Ca": 142, "Y": 129, "Si": 404, "S": 244}, "debye_temperature_of_the_mean_frequency_K": 466, "widest_gap_cm-1": 111, "branch_groups": [{"branches": 50, "range_cm-1": [0, 248], "kinetic_energy_percent": {"S": 58, "Y": 23, "Ca": 11}}, {"branches": 12, "range_cm-1": [261, 337], "kinetic_energy_percent": {"S": 90}}, {"branches": 4, "range_cm-1": [397, 405], "kinetic_energy_percent": {"S": 99}}, {"branches": 12, "range_cm-1": [516, 582], "kinetic_energy_percent": {"Si": 63, "S": 37}}], "zero_point_energy_meV_per_atom": 45.2, "vibrational_free_energy_meV_per_atom": {"50 K": 45, "100 K": 42, "200 K": 26, "298 K": 2, "600 K": -114, "1000 K": -325}, "vibrational_entropy_J_per_K_mol_atoms": {"50 K": 2.8, "100 K": 9.0, "200 K": 20.0, "298 K": 28.1, "600 K": 44.2, "1000 K": 56.7}, "isochoric_heat_capacity_J_per_K_mol_atoms": {"50 K": 5.5, "100 K": 12.4, "200 K": 19.0, "298 K": 21.7, "600 K": 24.0, "1000 K": 24.6}, "isochoric_specific_heat_at_298_K_J_per_g_K": 0.531, "mean_on_site_force_constant_N_per_m": {"Ca": 56, "Y": 108, "Si": 330, "S": 146}, "rms_displacement_along_one_axis_at_298_K_Å": {"Ca": 0.138, "Y": 0.112, "Si": 0.107, "S": 0.12}, "rms_displacement_along_one_axis_at_0_K_Å": {"Ca": 0.06, "Y": 0.044, "Si": 0.05, "S": 0.056}, "rms_displacement_by_axis_at_298_K_Å": {"Ca": {"a": 0.146, "b": 0.133, "c": 0.132}, "Y": {"a": 0.11, "b": 0.123, "c": 0.109}, "Si": {"a": 0.11, "b": 0.107, "c": 0.108}, "S": {"a": 0.121, "b": 0.12, "c": 0.122}}}, "structure": {"cell": {"a": 15.19, "b": 8.935, "c": 9.961, "beta": 120.45}, "sites": [["Ca", "4a", 0, 0.0752, 0], ["Y", "4a", 0.1661, 0.4325, 0.4824], ["Y", "4a", 0.3204, 0.0993, 0.9935], ["Si", "4a", 0.0773, 0.2625, 0.7179], ["Si", "4a", 0.2551, 0.2392, 0.2664], ["S", "4a", 0.0951, 0.0502, 0.8198], ["S", "4a", 0.1069, 0.3223, 0.182], ["S", "4a", 0.2263, 0.3467, 0.7924], ["S", "4a", 0.26, 0.0155, 0.2013], ["S", "4a", 0.3263, 0.3711, 0.1696], ["S", "4a", 0.3324, 0.2503, 0.5132], ["S", "4a", 0.494, 0.2414, 0.9708], ["S", "4a", 0.4981, 0.0934, 0.2878]], "relaxed_in": "r²SCAN", "starting_structure": "a guess, made by putting other elements into another crystal's structure, and relaxing or resizing it with learned potentials"}, "ground_state": {"method": "r²SCAN", "program": "dft", "energy_above_hull_meV_per_atom": 4, "magnetic_order": "none"}, "notes_on_the_results": {"notes": ["The zone's boundary is listed only where a wave doubles the cell. The softest mode there has 47% of its kinetic energy on S, 32% on Y and 12% on Ca. S moves furthest."]}, "run_times": {"this_property": ["r²SCAN single point (26 atoms, 32 k-points): 46 s on 4 vCPUs (Intel Xeon).", "r²SCAN single point, 351 runs: from 8 s (26 atoms, 32 k-points) to 1.7 min (52 atoms, 16 k-points) on 16 vCPUs, summing to 2.5 h.", "r²SCAN DFPT permittivity and Born charges with their ground state (26 atoms, 24 k-points, further k-points of its own for the field's response): 40 s on 16 vCPUs (Intel Xeon).", "phonopy, phonon spectrum and thermal properties from given force constants (26 atoms): 18 s on 4 vCPUs (Intel Xeon).", "phonopy, phonon density of states from given force constants (26 atoms): 5 s on 4 vCPUs (Intel Xeon).", "phonopy, phonon dispersion from given force constants (26 atoms): 2 s on 4 vCPUs (Intel Xeon).", "Together these used 41 vCPU-hours."]}}